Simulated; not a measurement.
{"formula": "Ta2S8I", "space_group": "I422", "property": "Bader charges", "method": {"name": "r²SCAN+rVV10, with Bader's analysis of the density", "program": "our DFT code", "known_error": "In our tests on over 100 crystals, our DFT code's and VASP's mean charges of an element differed by 0.01 e in the median, and by about 0.3 e at most, in perchlorates, where our DFT code's match a calculation with all the electrons."}, "notes": ["A Bader charge is not an oxidation state: in a salt it's usually smaller, and in an alloy it also counts how the atoms share the space.", "Our own script averages the atoms' charges, and gives any maximum of the density on a bond between two like atoms of a non-metal or metalloid to those atoms.", "Electrons between the atoms, as in an electride, count as an atom's unless the density has a maximum there.", "The values leave out spin–orbit coupling."], "caution": "The crystal's structure or ground state is in some doubt; see the notes after the results.", "structure": {"cell": {"a": 9.141, "c": 12.369}, "sites": [["Ta", "4c", 0, 0.5, 0], ["Ta", "4d", 0, 0.5, 0.25], ["S", "16k", 0.0385, 0.2884, 0.37], ["S", "16k", 0.1262, 0.3225, 0.8799], ["I", "4e", 0, 0, 0.1556]], "relaxed_in": "r²SCAN+rVV10", "starting_structure": "a guess, made by putting other elements into another crystal's structure, and relaxing or resizing it with learned potentials"}, "values": {"mean_charges_e": {"Ta": 1.96, "S": -0.45, "I": -0.33}, "mean_basin_volumes_Å3": {"Ta": 11.8, "S": 23.8, "I": 42.1}}, "ground_state": {"method": "r²SCAN+rVV10", "program": "our DFT code", "energy_above_hull_meV_per_atom": 21, "magnetic_order": "none"}, "notes_on_the_results": {"notes": ["The remaining notes are on the crystal's structure and ground state.", "The ground state's bands, in r²SCAN+rVV10, touch or overlap only slightly, and that functional can close a real gap."]}, "run_times": {"this_property": ["Our DFT code, r²SCAN+rVV10 single point with Bader charges (22 atoms, 192 k-points): 37 s on 16 vCPUs (Intel Xeon)."]}}